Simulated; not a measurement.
{"series": "Pairs of Y on a site of Al with a defect on a site of Al in α-Al2O3, at the charge 0", "what_changes": "the partner", "about": "These values are gathered from the members' own records, and the series may have further members that aren't given here. A pair of members is compared in the methods that have both. The methods disagree on it if two put it in opposite orders, each by more than any stated margin, and it's otherwise too close to tell if one is within that margin. Signs are counted likewise. A percentage is null where the mean size is within the margin. Agreement between methods doesn't show that they're right.", "quantities": [{"quantity": "the relaxation volume, in Å³", "methods_and_checks": ["Plane-wave PAW DFT, from supercells' stresses, with each method on its own lattice. Against measurements, and as a share of their mean size, HSE06 missed the volumes of 12 dopants in Si, Ge, GaAs and diamond by 20% on average, the pressure shifts of 16 levels in Si, Ge, GaAs and InP by 19%, and the traceless dipoles of 6 defects in Si and diamond by 26%, with every clear sign right. Most of those levels' shifts are largely the band's own. No other host was checked, and so no oxide or nitride."], "members": [{"member": "C on a site of Al", "HSE06": 13.7, "DD-r²SCAN": 13.4, "r²SCAN": 13.7}, {"member": "Ca on a site of Al", "HSE06": 24.2, "DD-r²SCAN": 24.3, "r²SCAN": 24.1}, {"member": "Ga on a site of Al", "HSE06": 16.2, "DD-r²SCAN": 15.9, "r²SCAN": 16.2}, {"member": "Hf on a site of Al", "HSE06": 25.1, "DD-r²SCAN": 25.1, "r²SCAN": 25.2}, {"member": "La on a site of Al", "HSE06": 30.2, "DD-r²SCAN": 30.1, "r²SCAN": 30.6}, {"member": "Mg on a site of Al", "HSE06": 17.0, "DD-r²SCAN": 17.0, "r²SCAN": 16.9, "HSEsol": 16.2}, {"member": "Y on a site of Al", "HSE06": 25.5, "DD-r²SCAN": 25.3, "r²SCAN": 25.6}, {"member": "Zn on a site of Al", "HSE06": 17.9, "DD-r²SCAN": 17.8, "HSEsol": 16.8}, {"member": "Zr on a site of Al", "HSE06": 25.6, "DD-r²SCAN": 25.7, "r²SCAN": 26.0}], "agreement": {"margin": 0.7, "all methods": {"on_each_member's_sign": {"agree": 9, "disagree": 0}, "on_each_pair's_order": {"agree": 31, "disagree": 0, "too_close_to_tell": 5}}, "DD-r²SCAN against HSE06": {"on_each_member's_sign": {"agree": 9, "disagree": 0}, "on_each_pair's_order": {"agree": 33, "disagree": 0, "too_close_to_tell": 3}, "mean_difference": -0.0889, "mean_absolute_difference_as_percent_of_the_mean_size": 0.6, "mean_absolute_difference_in_changes_between_members_as_percent_of_their_mean_size": 2.8}, "r²SCAN against HSE06": {"on_each_member's_sign": {"agree": 8, "disagree": 0}, "on_each_pair's_order": {"agree": 24, "disagree": 0, "too_close_to_tell": 4}, "mean_difference": 0.1, "mean_absolute_difference_as_percent_of_the_mean_size": 0.7, "mean_absolute_difference_in_changes_between_members_as_percent_of_their_mean_size": 3.4}, "HSEsol against HSE06": {"on_each_member's_sign": {"agree": 2, "disagree": 0}, "on_each_pair's_order": {"agree": 0, "disagree": 0, "too_close_to_tell": 1}, "mean_difference": -0.95, "mean_absolute_difference_as_percent_of_the_mean_size": 5.4, "mean_absolute_difference_in_changes_between_members_as_percent_of_their_mean_size": 33.3}}}]}